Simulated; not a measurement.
{"material": "Pca2₁ HfO₂(100) on P4₂/nmc ZrO₂(001)", "family": "junctions of semiconductors and insulators", "design": {"substrate": "ZrO2 P4_2/nmc", "film": "HfO2 Pca2_1", "fit": 1}, "method": "One abrupt interface between two stoichiometric slabs in vacuum, at 0 K, with the film strained to the substrate. Indices are on the axes of each space group's standard setting. Each crystal was relaxed beforehand in r²SCAN+rVV10 in VASP. The learned potential PET-MAD ranked its faces and endings, and with D3 chose the arrangement, and but for magnetic metals and some other magnets set the film's thinning and inner displacements and each slab's far face, which DFT holds as they are. r²SCAN+rVV10 in our DFT code (PAW, 480 eV, dipole correction) relaxed up to 6 Å on each side of the interface, and the same atoms of each slab alone, for up to three pairs of endings. The values are those of the pair with the highest work of separation less the cost of its two cuts, which is the potential's less what the bare slabs gain in DFT. Band edges are those of the unstrained bulk crystals in HSE06, plus any spin–orbit shift from r²SCAN in VASP, lined up by the atoms' potentials in each slab's middle, and followed to the interface along any field there.", "check_against_measurements": {"summary": "The valence offsets were compared with published measurements on 103 pairs, whatever face was measured, and the conduction offsets on 40, many of them derived from measured gaps. They were 0.91 and 0.93 eV off (root mean square). Half of the valence offsets were within 0.38 eV, but 19 missed by over 1 eV, and the worst by 3.9 eV. Sorted afterwards, those with a face that is said to be made neutral by a partly filled plane, or with a warning of a field, did no better than predicting no change, and those with a gap of over 6 eV were about 1.2 eV off. The work and the dipole are unchecked. About a fifth of the library was added after this comparison: most of its magnets, ordered alloys and semimetals, every crystal of over 24 atoms, and those with Pr, Nd or a noble gas.", "properties": {"valence offset": {"bar": "missed, with a mean error in a change of 0.92 eV, against a bar of 0.35 and 1.76 for predicting no change", "least_change_taken_as_resolved": "0.95 eV"}, "conduction offset": {"bar": "missed, with a mean error in a change of 0.70 eV, against a bar of 0.35 and 1.42 for predicting no change", "least_change_taken_as_resolved": "0.95 eV"}}}, "warnings": ["Nothing tests how far the two crystals would react in time, or whether this interface could be grown. Other faces, endings or oxygen contents can give very different values."], "caution": "Some of these results are doubtful; see the notes after them.", "substrate": {"formula": "ZrO2", "space_group": "P4_2/nmc", "lattice_lengths_A": [3.596, 3.596, 5.201], "face": "(001)", "cells_in_the_ending": 1, "outer_planes_before_relaxing": "O, Zr at 1.0 Å, O at 2.1 Å, O at 2.6 Å", "on_the_relaxed_bare_face": "each element's outermost atom lies at a depth of 0.0 Å for O and 0.9 Å for Zr", "hse06_gap_eV": 5.69, "r2scan_rvv10_gap_without_spin_orbit_coupling_eV": 4.58, "spin_orbit_coupling_included": true, "bare_ionisation_energy_eV": 8.9, "bare_electron_affinity_eV": 3.21}, "film": {"formula": "HfO2", "space_group": "Pca2_1", "lattice_lengths_A": [5.223, 5.015, 5.037], "face": "(100)", "cells_in_the_ending": 1, "outer_planes_before_relaxing": "O, O at 0.5 Å, Hf at 1.1 Å, Hf at 1.4 Å (the cut goes through a plane of O₂, and leaves it partly filled, with O)", "on_the_relaxed_bare_face": "each element's outermost atom lies at a depth of 0.0 Å for O and 0.9 Å for Hf", "note": "The lattice lengths are the unstrained crystal's, and the bare levels the strained film's.", "hse06_gap_eV": 6.04, "r2scan_rvv10_gap_without_spin_orbit_coupling_eV": 4.95, "spin_orbit_coupling_included": true, "bare_ionisation_energy_eV": 8.81, "bare_electron_affinity_eV": 2.77}, "fit": "1 cell of HfO₂(100) on 2 of ZrO₂(001), with [001] along [110], in 25.9 Å² and 84 atoms; the film is strained by +1.4% and +1.0% in the plane and −0.7% along its normal", "values": {"valence_offset_eV": 0.25, "conduction_offset_eV": 0.59, "work_of_separation_J_per_m2": 3.52, "shortest_distance_across_A": 2.13, "interface_dipole_eV": 0.16, "alignment": "staggered (type II), with the lower conduction edge in ZrO₂ and the higher valence edge in HfO₂"}, "standard_errors": {}, "definitions": {"valence_offset_eV": "The film's valence edge less the substrate's.", "conduction_offset_eV": "The film's conduction edge less the substrate's.", "work_of_separation_J_per_m2": "The energy to part the interface into two relaxed slabs, with the film still strained.", "shortest_distance_across_A": "The shortest distance between an atom of the substrate and one of the film.", "interface_dipole_eV": "How far joining raises the film's levels against the substrate's, from where a common vacuum level puts them."}, "search": ["the learned potential PET-MAD, with D3's dispersion, relaxed 32 placings, and has a work of separation of 3.45 J/m² for this one", "ZrO₂ ends, before relaxing and in one cell of its face, in O, Zr at 1.0 Å, O at 2.1 Å, O at 2.6 Å", "HfO₂ ends, before relaxing and in one cell of its face, in O, O at 0.5 Å, Hf at 1.1 Å, Hf at 1.4 Å (the cut goes through a plane of O₂, and leaves it partly filled, with O)"], "other_endings": [], "bonding": "shortest distance across 2.13 Å (Hf–O, the film's atom first); contacts within 1.17 times their covalent radii and 0.7 Å of both atoms' shortest: Hf–O 11.6 per nm² at 2.13–2.28 Å, O–Zr 11.6 per nm² at 2.18–2.29 Å", "structure": {"cell_A": [[3.596, 3.596, 0.0], [-3.596, 3.596, 0.0], [0.0, 0.0, 50.4]], "symbols": "O Zr O O Zr O O Zr O O Zr O O Zr O O Zr O O Zr O O Zr O O Zr O O Zr O O Zr O O Zr O O Zr O O Zr O O O Hf Hf O O O O Hf Hf O O O O Hf Hf O O O O Hf Hf O O O O Hf Hf O O O O Hf Hf O O O O Hf Hf O O", "substrate_atoms": 42, "positions_from_the_learned_potential_A": [[-1.82, 3.6, 7.23], [1.78, 1.8, 8.18], [-0.02, 1.81, 9.12], [-1.81, 3.6, 9.85], [3.58, 3.6, 10.82], [-0.01, 1.8, 11.83], [-1.8, 3.6, 12.43], [1.8, 1.8, 13.44], [-0.0, 1.8, 14.48], [-1.8, 3.6, 15.0], [0.0, 0.0, 16.04], [-0.0, 1.8, 17.08], [-1.8, 3.6, 17.6], [1.8, 1.8, 18.64], [0.02, 1.79, 19.73], [-1.88, 3.45, 20.3], [-0.04, 0.08, 21.36], [-0.13, 1.92, 22.4], [-2.27, 3.52, 23.07], [1.75, 1.9, 23.75], [0.09, 1.72, 25.07], [1.78, 3.6, 7.23], [1.78, 5.4, 8.18], [-0.02, 5.4, 9.12], [1.78, 3.6, 9.85], [-0.02, 3.6, 10.82], [-0.01, 5.4, 11.83], [1.8, 3.6, 12.43], [1.8, 5.39, 13.44], [-0.0, 5.39, 14.48], [1.8, 3.6, 15.0], [-0.0, 3.6, 16.04], [-0.0, 5.39, 17.08], [1.8, 3.6, 17.6], [1.8, 5.39, 18.64], [-0.01, 5.18, 19.59], [1.85, 3.55, 20.16], [0.05, 3.62, 21.15], [-0.47, 5.36, 22.09], [1.67, 3.74, 22.74], [-1.76, 1.79, 24.03], [-0.12, 4.87, 24.65], [0.02, 1.87, 43.17], [-0.14, 5.4, 42.98], [-0.04, 0.11, 42.24], [-0.03, 3.61, 42.07], [-1.9, 3.28, 41.39], [1.85, 3.62, 41.16], [0.06, 1.79, 40.6], [-0.14, 5.01, 40.27], [-1.78, 1.81, 39.67], [1.71, 1.87, 39.36], [-2.39, 3.52, 38.78], [1.66, 3.77, 38.38], [-0.15, 1.97, 38.06], [-0.66, 5.3, 37.6], [-0.08, 0.11, 37.07], [0.04, 3.59, 36.73], [-1.95, 3.01, 36.21], [1.91, 3.5, 35.69], [0.12, 1.7, 35.52], [-0.15, 4.81, 35.0], [-1.76, 1.79, 34.47], [1.72, 1.91, 34.14], [-2.45, 3.5, 33.61], [1.64, 3.78, 33.09], [-0.16, 1.98, 32.93], [-0.66, 5.3, 32.41], [-0.08, 0.11, 31.88], [0.04, 3.59, 31.55], [-1.95, 3.01, 31.02], [1.91, 3.51, 30.51], [0.12, 1.71, 30.32], [-0.15, 4.82, 29.82], [-1.76, 1.78, 29.28], [1.72, 1.9, 28.95], [-2.41, 3.5, 28.4], [1.65, 3.76, 27.92], [-0.15, 1.96, 27.7], [-0.6, 5.31, 27.24], [-0.07, 0.1, 26.67], [0.04, 3.59, 26.35], [-1.95, 3.09, 25.77], [1.91, 3.5, 25.34]], "relaxed_positions_A": [[-1.82, 3.6, 7.23], [1.78, 1.8, 8.18], [-0.02, 1.81, 9.12], [-1.81, 3.6, 9.85], [3.58, 3.6, 10.82], [-0.01, 1.8, 11.83], [-1.8, 3.6, 12.43], [1.8, 1.8, 13.44], [0.0, 1.8, 14.48], [-1.8, 3.6, 15.0], [0.0, 0.0, 16.04], [0.0, 1.8, 17.08], [-1.8, 3.6, 17.6], [1.8, 1.8, 18.64], [0.02, 1.8, 19.73], [-1.88, 3.46, 20.3], [-0.04, 0.08, 21.36], [-0.12, 1.93, 22.4], [-2.28, 3.52, 23.07], [1.75, 1.9, 23.75], [0.1, 1.72, 25.08], [1.78, 3.6, 7.23], [1.78, 5.4, 8.18], [-0.02, 5.4, 9.12], [1.78, 3.6, 9.85], [-0.02, 3.6, 10.82], [-0.01, 5.4, 11.83], [1.8, 3.6, 12.43], [1.8, 5.39, 13.44], [0.0, 5.39, 14.48], [1.8, 3.6, 15.0], [0.0, 3.6, 16.04], [0.0, 5.39, 17.08], [1.8, 3.6, 17.6], [1.8, 5.39, 18.64], [-0.01, 5.19, 19.59], [1.85, 3.56, 20.16], [0.05, 3.62, 21.15], [-0.48, 5.36, 22.09], [1.67, 3.74, 22.74], [-1.76, 1.79, 24.04], [-0.12, 4.86, 24.65], [0.02, 1.87, 43.17], [-0.13, 5.4, 42.98], [-0.03, 0.11, 42.24], [-0.03, 3.61, 42.07], [-1.9, 3.28, 41.39], [1.85, 3.62, 41.16], [0.07, 1.79, 40.6], [-0.14, 5.0, 40.27], [-1.77, 1.81, 39.67], [1.72, 1.87, 39.36], [-2.39, 3.52, 38.78], [1.66, 3.76, 38.38], [-0.15, 1.97, 38.06], [-0.65, 5.3, 37.6], [-0.07, 0.11, 37.07], [0.04, 3.58, 36.73], [-1.95, 3.0, 36.21], [1.92, 3.5, 35.69], [0.12, 1.7, 35.52], [-0.15, 4.8, 35.0], [-1.75, 1.79, 34.47], [1.72, 1.91, 34.14], [-2.45, 3.5, 33.61], [1.64, 3.78, 33.09], [-0.15, 1.98, 32.93], [-0.65, 5.3, 32.41], [-0.07, 0.11, 31.88], [0.04, 3.58, 31.55], [-1.95, 3.0, 31.02], [1.92, 3.5, 30.51], [0.12, 1.71, 30.32], [-0.15, 4.81, 29.82], [-1.75, 1.79, 29.28], [1.73, 1.9, 28.95], [-2.42, 3.51, 28.41], [1.65, 3.77, 27.92], [-0.15, 1.97, 27.7], [-0.62, 5.31, 27.23], [-0.07, 0.1, 26.67], [0.05, 3.59, 26.36], [-1.95, 3.08, 25.78], [1.91, 3.5, 25.34]], "largest_force_eV_per_A": 0.032}, "notes_on_the_results": {"warnings": ["HfO₂'s bare levels, and so the dipole, are those of its partly filled plane, and may be far from a real surface's. So may the line-up, where the crystals hardly bond."]}, "run_times": ["structure search with the learned potential PET-MAD and D3 (84 atoms): 380 s on 16 vCPUs (AMD EPYC).", "r²SCAN+rVV10 potentials and edges of a bulk crystal in our DFT code, 2 runs (6 to 12 atoms): 4 to 10 s each on 16 vCPUs (AMD EPYC, Intel Xeon).", "HSE06 band edges of a bulk crystal in our DFT code, 2 runs (6 to 12 atoms): 6 to 11 s each on 16 vCPUs (AMD EPYC).", "r²SCAN+rVV10 relaxation of a slab in our DFT code, 3 runs (42 to 84 atoms): 45 to 137 s each on 16 vCPUs (AMD EPYC).", "r²SCAN+rVV10 single point of a slab in our DFT code, 3 runs (42 to 84 atoms): 19 to 53 s each on 16 vCPUs (AMD EPYC)."]}